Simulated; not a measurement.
{"material": "Fm-3m TaN(100) on Fd-3m Si(100)", "family": "metals on semiconductors and insulators", "design": {"substrate": "Si", "film": "TaN Fm-3m", "fit": 1}, "method": "One abrupt interface between two stoichiometric slabs in vacuum, at 0 K, with the film strained to the substrate. Indices are on the axes of each space group's standard setting. Each crystal was relaxed beforehand in r²SCAN+rVV10 in VASP. The learned potential PET-MAD ranked its faces and endings, and with D3 chose the arrangement, and but for magnetic metals and some other magnets set the film's thinning and inner displacements and each slab's far face, which DFT holds as they are. r²SCAN+rVV10 in our DFT code (PAW, 480 eV, dipole correction) relaxed up to 6 Å on each side of the interface, and the same atoms of each slab alone, for up to three pairs of endings. The values are those of the pair with the highest work of separation less the cost of its two cuts, which is the potential's less what the bare slabs gain in DFT. Band edges are those of the unstrained bulk crystals in HSE06, plus any spin–orbit shift from r²SCAN in VASP, lined up by the atoms' potentials in each slab's middle, and followed to the interface along any field there.", "check_against_measurements": {"summary": "The barriers were compared with published measurements on 249 pairs, whatever face was measured and with a pair's two barriers related by its measured gap, and were 0.45 eV off for electrons and 0.53 for holes (root mean square), with the largest misses on wide gaps. Their differences between two substrates under one metal beat predicting none, though for electrons only narrowly without the gaps of over 5 eV, but those between two metals on one substrate didn't: they were 0.44 eV off against 0.38, though 70% of those measured at 0.2 eV or more had the right sign. The works were compared with those of 62 pairs, mostly from liquid drops on ceramics or glass and then raised by 28% (the median by which the solid metals' calculated surface energies exceed their liquids' measured surface tensions), and were 0.76 J/m² too high on average, most of all on nitrides, SiC and diamond, and their differences were worse than predicting none (1.04 against 0.54 J/m²). The dipole is unchecked. Where two metals' barriers were calculated to differ by 0.65 eV or more, the measured difference was typically a third of that, so a ranking of metals is the calculation's, and may not hold in real contacts. The 25 electron barriers that were calculated at 0.6 eV or less, with 1.5 eV or more for holes, were 0.5 eV too low on average. About a fifth of the library was added after this comparison: most of its magnets, ordered alloys and semimetals, every crystal of over 24 atoms, and those with Pr, Nd or a noble gas. Eleven electron barriers with those metals, seven of them Cr's, were then 0.77 eV off, or 0.43 without Cr on BN, which was 2.2 eV too low. Three more were stopped unfinished.", "properties": {"electron barrier": {"bar": "missed, with an error in a change of substrate of 0.63 eV, against a bar of 0.40 and 1.31 for predicting no change", "least_change_taken_as_resolved": "0.65 eV"}, "hole barrier": {"bar": "missed, with an error in a change of substrate of 0.80 eV, against a bar of 0.40 and 1.71 for predicting no change", "least_change_taken_as_resolved": "0.8 eV"}}, "failed": {"a barrier's change between two metals on one substrate": "an error of 0.44 eV, against a bar of 0.40 and 0.38 for predicting no change", "work of separation": "an error in a change of 1.04 J/m², against a bar of 0.45 and 0.54 for predicting no change"}}, "known_limit": "Against measurements of liquid metals on crystals with a gap, this method's works of separation did worse than predicting no change. They are those of ideal, clean faces, and can be many times the measured ones, above all on diamond, SiC and nitrides. Our DFT code often warns that a k-mesh, which is shifted off Γ, lacks the crystal's symmetry. For 107 bulk crystals with that warning, the HSE06 gaps were within 0.1 eV of VASP's. Its effect on the slabs is untested.", "warnings": ["Nothing tests how far the two crystals would react in time, or whether this interface could be grown. Other faces, endings or oxygen contents can give very different values."], "substrate": {"formula": "Si", "space_group": "Fd-3m", "lattice_lengths_A": [5.431, 5.431, 5.431], "face": "(100)", "cells_in_the_ending": 1, "outer_planes_before_relaxing": "Si, Si at 1.4 Å, Si at 2.7 Å", "hse06_gap_eV": 1.12, "r2scan_rvv10_gap_without_spin_orbit_coupling_eV": 0.72, "spin_orbit_coupling_included": false, "bare_ionisation_energy_eV": 5.25, "bare_electron_affinity_eV": 4.13}, "film": {"formula": "TaN", "space_group": "Fm-3m", "lattice_lengths_A": [4.389, 4.389, 4.389], "face": "(100)", "cells_in_the_ending": 1, "outer_planes_before_relaxing": "TaN, TaN at 2.2 Å", "on_the_relaxed_bare_face": "each element's outermost atom lies at a depth of 0.0 Å for N and 0.5 Å for Ta", "note": "The lattice lengths are the unstrained crystal's, and the bare levels the strained film's.", "bare_work_function_eV": 3.22}, "fit": "8 cells of TaN(100) on 5 of Si(100), with [010] along [01-3], in 73.7 Å² and 191 atoms; the film is strained by −2.2% and −2.2% in the plane and +1.3% along its normal", "values": {"electron_barrier_eV": 0.69, "hole_barrier_eV": 0.42, "work_of_separation_J_per_m2": 2.12, "shortest_distance_across_A": 1.82, "interface_dipole_eV": -1.61}, "standard_errors": {}, "definitions": {"electron_barrier_eV": "The substrate's conduction edge less the Fermi level.", "hole_barrier_eV": "The Fermi level less the substrate's valence edge.", "work_of_separation_J_per_m2": "The energy to part the interface into two relaxed slabs, with the film still strained.", "shortest_distance_across_A": "The shortest distance between an atom of the substrate and one of the film.", "interface_dipole_eV": "How far joining raises the film's levels against the substrate's, from where a common vacuum level puts them."}, "search": ["the learned potential PET-MAD, with D3's dispersion, relaxed 32 placings, and has a work of separation of 1.81 J/m² for this one", "Si ends, before relaxing and in one cell of its face, in Si, Si at 1.4 Å, Si at 2.7 Å", "TaN ends, before relaxing and in one cell of its face, in TaN, TaN at 2.2 Å", "the far face of Si, away from the interface, is capped with hydrogen, which the count of atoms includes"], "other_endings": [], "bonding": "shortest distance across 1.82 Å (N–Si, the film's atom first); contacts within 1.17 times their covalent radii and 0.7 Å of both atoms' shortest: N–Si 1.4 per nm² at 1.82 Å, Ta–Si 6.8 per nm² at 2.47–2.84 Å", "structure": {"cell_A": [[3.84, 7.681, 0.0], [-7.681, 3.84, 0.0], [0.0, 0.0, 50.4]], "symbols": "Si Si Si Si Si Si Si Si Si Si Si Si Si Si Si Si Si H H Si Si Si Si Si Si Si Si Si Si Si Si Si Si Si Si Si H H Si Si Si Si Si Si Si Si Si Si Si Si Si Si Si Si Si H H Si Si Si Si Si Si Si Si Si Si Si Si Si Si Si Si Si H H Si Si Si Si Si Si Si Si Si Si Si Si Si Si Si Si Si H H Ta N Ta N Ta N Ta N Ta N Ta N Ta N Ta N Ta N Ta N Ta N Ta N Ta N Ta N Ta N Ta N Ta N Ta N Ta N Ta N Ta N Ta N Ta N Ta N Ta N Ta N Ta N Ta N Ta N Ta N Ta N Ta N Ta N Ta N Ta N Ta N Ta N Ta N Ta N Ta N Ta N Ta N Ta N Ta N Ta N Ta N Ta N Ta N", "substrate_atoms": 95, "positions_from_the_learned_potential_A": [[-1.92, 6.06, 8.1], [-3.84, 5.74, 9.39], [-3.84, 3.82, 10.75], [-1.92, 3.84, 12.1], [-1.92, 5.76, 13.46], [-3.84, 5.76, 14.82], [-3.84, 3.84, 16.17], [-1.92, 3.84, 17.53], [-1.92, 5.76, 18.89], [-3.84, 5.76, 20.25], [-3.84, 3.84, 21.61], [-1.92, 3.84, 22.96], [-1.92, 5.76, 24.32], [-3.85, 5.81, 25.68], [-3.85, 3.91, 27.04], [-1.95, 3.85, 28.43], [-1.19, 5.76, 29.62], [-1.93, 7.53, 7.88], [-1.92, 5.5, 6.73], [-1.92, 9.9, 8.1], [-3.84, 9.58, 9.39], [-3.84, 7.66, 10.75], [-1.92, 7.68, 12.1], [-1.92, 9.6, 13.46], [-3.84, 9.6, 14.82], [-3.84, 7.68, 16.17], [-1.92, 7.68, 17.53], [-1.92, 9.6, 18.89], [-3.84, 9.6, 20.25], [-3.84, 7.68, 21.61], [-1.92, 7.68, 22.96], [-1.92, 9.6, 24.32], [-3.85, 9.61, 25.72], [-3.83, 7.7, 27.1], [-1.8, 7.6, 28.29], [-1.45, 9.44, 29.65], [-5.77, 3.69, 7.88], [-1.92, 9.34, 6.73], [-5.76, 6.06, 8.1], [-0.0, 1.9, 9.39], [-3.84, 11.5, 10.75], [-5.76, 3.84, 12.1], [-5.76, 5.76, 13.46], [0.0, 1.92, 14.82], [0.0, 0.0, 16.17], [-5.76, 3.84, 17.53], [-5.76, 5.76, 18.89], [0.0, 1.92, 20.25], [-7.68, 3.84, 21.61], [-5.76, 3.84, 22.96], [-5.76, 5.76, 24.32], [0.01, 1.88, 25.68], [3.81, 7.68, 27.11], [-5.76, 3.77, 28.46], [-5.34, 5.68, 29.77], [-5.77, 7.53, 7.88], [-5.76, 5.5, 6.73], [1.92, 6.06, 8.1], [-0.0, 5.74, 9.39], [0.0, 3.82, 10.75], [1.92, 3.84, 12.1], [1.92, 5.76, 13.46], [0.0, 5.76, 14.82], [-0.0, 3.84, 16.17], [1.92, 3.84, 17.53], [1.92, 5.76, 18.89], [0.0, 5.76, 20.25], [0.0, 3.84, 21.61], [-5.76, 7.68, 22.96], [1.92, 5.76, 24.32], [0.01, 5.67, 25.67], [0.02, 3.73, 27.1], [-5.72, 7.7, 28.53], [1.27, 5.91, 29.65], [1.91, 7.53, 7.88], [1.92, 5.5, 6.73], [-1.92, 2.22, 8.1], [-0.0, 9.58, 9.39], [0.0, 7.66, 10.75], [1.92, 7.68, 12.1], [-1.92, 1.92, 13.46], [-3.84, 1.92, 14.82], [-0.0, 7.68, 16.17], [1.92, 7.68, 17.53], [-1.92, 1.92, 18.89], [-3.84, 1.92, 20.25], [0.0, 7.68, 21.61], [1.92, 7.68, 22.96], [-1.92, 1.92, 24.32], [-3.84, 1.98, 25.64], [0.0, 7.67, 26.85], [1.79, 7.75, 28.34], [-2.78, 1.95, 29.59], [-1.93, 3.69, 7.88], [-1.92, 1.66, 6.73], [-5.14, 2.98, 43.3], [-7.06, 3.94, 43.67], [-7.05, 3.96, 41.36], [-5.13, 3.0, 41.08], [-5.15, 2.99, 38.82], [-7.07, 3.96, 39.1], [-7.04, 4.01, 36.85], [-5.18, 2.93, 36.54], [-5.17, 2.93, 34.3], [-7.05, 3.98, 34.57], [-6.96, 4.05, 32.33], [-5.04, 3.09, 32.11], [-3.22, 6.82, 43.3], [-5.14, 7.79, 43.67], [-5.13, 7.8, 41.36], [-3.21, 6.84, 41.08], [-3.23, 6.84, 38.82], [-5.15, 7.8, 39.1], [-5.11, 7.85, 36.85], [-3.26, 6.77, 36.52], [-3.24, 6.77, 34.27], [-5.11, 7.85, 34.53], [-5.18, 7.67, 32.27], [-3.18, 6.93, 32.03], [-0.34, 7.78, 43.3], [-2.26, 8.75, 43.67], [-2.25, 8.76, 41.36], [-0.33, 7.8, 41.08], [-0.35, 7.8, 38.82], [-2.27, 8.76, 39.1], [-2.28, 8.69, 36.84], [-0.3, 7.86, 36.53], [-0.31, 7.85, 34.28], [-2.3, 8.68, 34.59], [-2.17, 8.83, 32.2], [-0.28, 7.74, 32.04], [-1.3, 1.06, 43.3], [-3.22, 2.02, 43.67], [-3.21, 2.04, 41.36], [-1.29, 1.08, 41.08], [-1.31, 1.07, 38.82], [-3.23, 2.04, 39.1], [-3.19, 2.09, 36.84], [-1.34, 1.0, 36.52], [-1.35, 1.01, 34.3], [-3.2, 2.1, 34.6], [-3.14, 1.99, 32.18], [-1.25, 0.97, 32.05], [-2.26, 3.94, 43.3], [-4.18, 4.9, 43.67], [-4.17, 4.92, 41.36], [-2.25, 3.96, 41.08], [-2.27, 3.96, 38.82], [-4.19, 4.92, 39.1], [-4.21, 4.86, 36.85], [-2.22, 4.02, 36.57], [-2.25, 4.03, 34.35], [-4.2, 4.84, 34.64], [-4.24, 5.05, 32.12], [-2.25, 3.94, 32.2], [0.62, 4.9, 43.3], [-1.3, 5.87, 43.67], [-1.29, 5.88, 41.36], [0.63, 4.92, 41.08], [0.61, 4.92, 38.82], [-1.31, 5.88, 39.1], [-1.27, 5.94, 36.84], [0.59, 4.84, 36.54], [0.58, 4.87, 34.32], [-1.27, 5.95, 34.62], [-1.33, 5.87, 32.22], [0.58, 4.81, 32.14], [-4.18, 9.7, 43.3], [1.58, 6.83, 43.67], [1.59, 6.84, 41.36], [-4.17, 9.72, 41.08], [-4.19, 9.72, 38.82], [1.57, 6.84, 39.1], [1.55, 6.77, 36.84], [-4.15, 9.77, 36.55], [-4.15, 9.75, 34.33], [1.55, 6.77, 34.6], [1.61, 6.71, 32.21], [-4.11, 9.7, 32.16], [-6.1, 5.86, 43.3], [-0.34, 2.98, 43.67], [-0.33, 3.0, 41.36], [-6.09, 5.88, 41.08], [-6.11, 5.88, 38.82], [-0.35, 3.0, 39.1], [-0.37, 2.92, 36.85], [-6.07, 5.94, 36.55], [-6.06, 5.89, 34.35], [-0.39, 2.93, 34.56], [-0.26, 2.89, 32.32], [-6.28, 5.86, 31.28]], "relaxed_positions_A": [[-1.92, 6.06, 8.1], [-3.84, 5.74, 9.39], [-3.84, 3.82, 10.75], [-1.92, 3.84, 12.1], [-1.92, 5.76, 13.46], [-3.84, 5.76, 14.82], [-3.84, 3.84, 16.17], [-1.92, 3.84, 17.53], [-1.92, 5.76, 18.89], [-3.84, 5.76, 20.25], [-3.84, 3.84, 21.61], [-1.92, 3.84, 22.96], [-1.92, 5.76, 24.32], [-3.86, 5.83, 25.69], [-3.87, 3.93, 27.03], [-1.93, 3.93, 28.38], [-1.25, 5.78, 29.68], [-1.93, 7.53, 7.88], [-1.92, 5.5, 6.73], [-1.92, 9.9, 8.1], [-3.84, 9.58, 9.39], [-3.84, 7.66, 10.75], [-1.92, 7.68, 12.1], [-1.92, 9.6, 13.46], [-3.84, 9.6, 14.82], [-3.84, 7.68, 16.17], [-1.92, 7.68, 17.53], [-1.92, 9.6, 18.89], [-3.84, 9.6, 20.25], [-3.84, 7.68, 21.61], [-1.92, 7.68, 22.96], [-1.92, 9.6, 24.32], [-3.85, 9.59, 25.71], [-3.84, 7.71, 27.15], [-1.79, 7.61, 28.32], [-1.42, 9.48, 29.66], [-5.77, 3.69, 7.88], [-1.92, 9.34, 6.73], [-5.76, 6.06, 8.1], [-0.0, 1.9, 9.39], [-3.84, 11.5, 10.75], [-5.76, 3.84, 12.1], [-5.76, 5.76, 13.46], [0.0, 1.92, 14.82], [0.0, 0.0, 16.17], [-5.76, 3.84, 17.53], [-5.76, 5.76, 18.89], [0.0, 1.92, 20.25], [-7.68, 3.84, 21.61], [-5.76, 3.84, 22.96], [-5.76, 5.76, 24.32], [0.01, 1.88, 25.68], [3.84, 7.66, 27.08], [-5.76, 3.79, 28.47], [-5.49, 5.69, 29.85], [-5.77, 7.53, 7.88], [-5.76, 5.5, 6.73], [1.92, 6.06, 8.1], [-0.0, 5.74, 9.39], [0.0, 3.82, 10.75], [1.92, 3.84, 12.1], [1.92, 5.76, 13.46], [0.0, 5.76, 14.82], [0.0, 3.84, 16.17], [1.92, 3.84, 17.53], [1.92, 5.76, 18.89], [0.0, 5.76, 20.25], [0.0, 3.84, 21.61], [-5.76, 7.68, 22.96], [1.92, 5.76, 24.32], [0.01, 5.67, 25.66], [0.04, 3.75, 27.08], [-5.76, 7.7, 28.57], [1.21, 5.88, 29.71], [1.91, 7.53, 7.88], [1.92, 5.5, 6.73], [-1.92, 2.22, 8.1], [-0.0, 9.58, 9.39], [0.0, 7.66, 10.75], [1.92, 7.68, 12.1], [-1.92, 1.92, 13.46], [-3.84, 1.92, 14.82], [0.0, 7.68, 16.17], [1.92, 7.68, 17.53], [-1.92, 1.92, 18.89], [-3.84, 1.92, 20.25], [0.0, 7.68, 21.61], [1.92, 7.68, 22.96], [-1.92, 1.92, 24.32], [-3.84, 1.99, 25.65], [-0.0, 7.67, 26.84], [1.82, 7.65, 28.29], [-2.6, 1.94, 29.43], [-1.93, 3.69, 7.88], [-1.92, 1.66, 6.73], [-5.39, 3.01, 43.46], [-7.31, 3.97, 43.83], [-7.31, 3.98, 41.52], [-5.39, 3.02, 41.24], [-5.4, 3.02, 38.98], [-7.33, 3.98, 39.26], [-7.29, 3.97, 37.04], [-5.39, 3.01, 36.67], [-5.37, 3.01, 34.38], [-7.28, 3.96, 34.67], [-7.16, 4.04, 32.46], [-5.21, 3.12, 32.16], [-3.47, 6.85, 43.46], [-5.39, 7.81, 43.83], [-5.39, 7.82, 41.52], [-3.47, 6.87, 41.24], [-3.48, 6.86, 38.98], [-5.41, 7.82, 39.26], [-5.37, 7.81, 37.04], [-3.46, 6.85, 36.65], [-3.44, 6.78, 34.36], [-5.35, 7.81, 34.62], [-5.37, 7.72, 32.4], [-3.39, 7.0, 32.12], [-0.59, 7.81, 43.46], [-2.51, 8.77, 43.83], [-2.51, 8.78, 41.52], [-0.59, 7.83, 41.24], [-0.6, 7.82, 38.98], [-2.53, 8.78, 39.26], [-2.52, 8.77, 37.01], [-0.61, 7.83, 36.65], [-0.63, 7.83, 34.3], [-2.54, 8.78, 34.76], [-2.26, 8.89, 32.17], [-0.41, 7.79, 32.07], [-1.55, 1.09, 43.46], [-3.47, 2.05, 43.83], [-3.47, 2.06, 41.52], [-1.55, 1.1, 41.24], [-1.56, 1.1, 38.98], [-3.49, 2.06, 39.26], [-3.48, 2.05, 37.0], [-1.53, 1.12, 36.71], [-1.55, 0.98, 34.48], [-3.44, 2.06, 34.7], [-3.38, 2.01, 31.77], [-1.54, 1.06, 32.36], [-2.51, 3.97, 43.46], [-4.43, 4.93, 43.83], [-4.43, 4.94, 41.52], [-2.51, 3.98, 41.24], [-2.52, 3.98, 38.98], [-4.45, 4.94, 39.26], [-4.43, 4.94, 37.03], [-2.5, 3.97, 36.69], [-2.61, 4.08, 34.43], [-4.48, 4.91, 34.89], [-4.42, 5.03, 32.18], [-2.46, 3.88, 32.37], [0.37, 4.93, 43.46], [-1.55, 5.89, 43.83], [-1.55, 5.9, 41.52], [0.37, 4.94, 41.24], [0.36, 4.94, 38.98], [-1.57, 5.9, 39.26], [-1.53, 5.91, 37.02], [0.39, 4.93, 36.67], [0.46, 5.05, 34.43], [-1.5, 5.88, 34.7], [-1.56, 5.98, 32.3], [0.33, 4.84, 32.25], [-4.43, 9.73, 43.46], [1.33, 6.85, 43.83], [1.33, 6.86, 41.52], [-4.43, 9.75, 41.24], [-4.44, 9.74, 38.98], [1.31, 6.86, 39.26], [1.3, 6.89, 37.04], [-4.45, 9.75, 36.7], [-4.52, 9.79, 34.44], [1.25, 6.92, 34.88], [1.39, 6.68, 32.26], [-4.26, 9.71, 32.34], [-6.35, 5.89, 43.46], [-0.59, 3.01, 43.83], [-0.59, 3.02, 41.52], [-6.35, 5.91, 41.24], [-6.36, 5.9, 38.98], [-0.61, 3.02, 39.26], [-0.57, 3.03, 37.05], [-6.36, 5.91, 36.67], [-6.27, 5.88, 34.44], [-0.61, 3.04, 34.54], [-0.4, 2.92, 32.42], [-6.43, 5.85, 31.4]], "largest_force_eV_per_A": 0.109}, "run_times": ["structure search with the learned potential PET-MAD and D3 (191 atoms): 562 s on 16 vCPUs (AMD EPYC).", "r²SCAN+rVV10 potentials and edges of a bulk crystal in our DFT code (2 atoms): 5 s on 16 vCPUs (Intel Xeon).", "HSE06 band edges of a bulk crystal in our DFT code (2 atoms): 6 s on 16 vCPUs (Intel Xeon).", "r²SCAN+rVV10 relaxation of a slab in our DFT code, 4 runs (95 to 191 atoms): 139 to 1,114 s each on 16 vCPUs (AMD EPYC).", "r²SCAN+rVV10 single point of a slab in our DFT code, 3 runs (95 to 191 atoms): 58 to 264 s each on 16 vCPUs (AMD EPYC, Intel Xeon)."]}